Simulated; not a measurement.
{"property": "nucleation of a metal on a surface: a small cluster, flat against heaped", "metal": "In", "atoms": 3, "substrate": "monolayer 1T-SnS₂", "series": ["In clusters on monolayer 1T-SnS₂, by the number of atoms", "Clusters of 3 atoms on monolayer 1T-SnS₂, by the metal", "Clusters of 3 In atoms, by the substrate"], "slab": "It's one free-standing layer. Its cell has 48 atoms.", "method": "Plane-wave PAW DFT, with a dipole correction, a 2×2 k-mesh and 0.03 eV of Gaussian smearing, from which the energies are extrapolated to none. r²SCAN+rVV10 (cutoff 450 eV) chose the structures. PBEsol (420 eV) and rev-vdW-DF2 (420 eV) relaxed those again wherever they give a value, with no wider search. Each of these has its own lattice constant. In the DFT code each final energy had a search for lower electronic states with collinear spins, which doesn't try every magnetic order. There is no spin–orbit, zero-point or thermal term, and no vibrations were calculated. The free atom is in each method's lowest state, which needn't be the real atom's.", "search": "The learned potentials PET-MAD-S v1.6.0 and PET-OMat-S v1.0.0 (with D3) and a third one relaxed 390 random, grown and altered starts, and any that split or came within 4.3 Å of its periodic image was dropped. r²SCAN+rVV10 at 450 eV on a 1×1 k-mesh shifted off Γ began to relax 12 of their low structures, and went on with 9, of which 3 had the full settings. A potential also chose some of the relaxations' steps, but every structure here ends on DFT's own forces (at most 0.06 eV/Å, or 0.08 in the other relaxed methods).", "definitions": "A cluster is heaped if an atom sits on top of others, or stands over 1.2 Å above one and clearly further from the slab, so an upright one counts. Any other is called flat, and can be tilted, puckered or even three-dimensional. Either may be a saddle. One under which a bond of the slab has parted counts apart, as reacted. Reactions, alloying and defects weren't searched for. But for their difference, the energies are of the lower of flat and heaped, and a positive binding is a gain.", "known_errors": "This method missed our own marks against measurements. In r²SCAN+rVV10, dimers' binding on metals had a median error of 47% (0.09 eV; always guessing the measured median gives 34%), too strong in 6 of 14, with the right sign in 10 of 11 changes over 0.1 eV. Lone atoms' binding, nearly all on metals, had a median error of 26% (0.53 eV; always guessing the measured median gives 15%), too strong in 21 of 26, with the right sign in 48 of 62 changes over 0.1 eV. Whether the flat cluster of six is the lower gave the observed wetting in 50 of 59 pairs, and wrongly said 'wets' in 9 and 'does not wet' in 0, while guessing that metals alone are wetted gets 50. No nitride, silica or passivated face was among these. A search of twice the effort from another seed, on 25 random pairs of this sort, ended over 0.1 eV lower for 8 of 129 structures and as much higher for 1 (by at most 1.2 eV, or 11% of that one's binding against free atoms). It found 6 forms that the first hadn't, and missed 3. With a denser mesh (and a metal one layer thicker) or a wider sheet, the binding per atom of 12 clusters of four against free atoms moved by at most 0.09 eV (2%). Heaped less flat moved by at most 0.11 eV (10% of its mean size), but for one case whose new search missed the lowest heap, by 2.0 eV.", "doubts": ["Some of these results are doubtful; see the notes after them."], "energies_eV": {"binding per atom, against lone adatoms": {"r²SCAN+rVV10": -0.12, "PBEsol": -0.15}, "binding of the last atom, against a lone adatom": {"r²SCAN+rVV10": -0.15, "PBEsol": -0.25}, "binding per atom, against free atoms": {"r²SCAN+rVV10": 2.25, "PBEsol": 2.43}}, "agreement_on_the_sign": {"binding per atom, against lone adatoms": "all 2 methods agree"}, "changes_of_form": ["In rev-vdW-DF2 the flat cluster fell apart."], "forms_not_found": {"heaped": "Of the heaped structures that r²SCAN+rVV10 followed, 4 fell apart and 1 became flat."}, "structures_in_r²SCAN+rVV10": {"surface_cell_ang": [[14.62, 0.0], [7.31, 12.66]], "flat": {"shape": "a line", "raised_atoms": 0, "distances_between_neighbours_ang": [3.88, 3.88], "each_atom's_nearest_in_the_slab_ang": ["S 2.86, S 2.88, S 2.88", "S 2.83, S 2.83, S 2.89", "S 2.86, S 2.88, S 2.88"], "heights_over_the_clean_slab's_highest_atom_but_H_ang": [2.04, 1.97, 2.04], "largest_move_of_a_slab_atom_but_H_ang": 0.22, "bader_charge_e": 1.91, "atoms'_Hirshfeld_moments_muB": [0.0, 0.0, 0.0], "moment_of_the_cell_muB": 0.0, "work_function_eV": 4.27, "binding_within_the_cluster_lifted_off_and_frozen_eV": 1.59, "binding_of_that_frozen_cluster_to_the_slab_eV": 5.16, "distance_to_its_periodic_image_ang": 6.9, "atoms_from_its_middle_ang": ["In 1.98 3.34 0.02", "In -0.08 0.04 -0.05", "In -1.90 -3.38 0.02"], "nearest_slab_atoms_ang": ["S -1.84 -1.21 -1.87", "S 0.13 2.19 -1.87", "S 1.80 5.30 -2.05", "S -3.69 -4.20 -2.05", "S -0.04 -4.21 -2.01", "S 3.63 2.14 -2.01", "S 1.80 -1.04 -1.96"]}}, "lone_adatom": {"binding_against_the_free_atom_eV": {"r²SCAN+rVV10": 2.37, "PBEsol": 2.57, "rev-vdW-DF2": 2.55}, "in_r²SCAN+rVV10": {"each_atom's_nearest_in_the_slab_ang": ["S 2.91, S 2.91, S 2.91"], "heights_over_the_clean_slab's_highest_atom_but_H_ang": [2.03], "largest_move_of_a_slab_atom_but_H_ang": 0.06, "bader_charge_e": 0.7, "atoms'_Hirshfeld_moments_muB": [0.0], "moment_of_the_cell_muB": 0.0, "work_function_eV": 4.72}}, "free_atom's_unpaired_electrons": {"r²SCAN+rVV10": 1.0, "PBEsol": 1.0, "rev-vdW-DF2": 1.0, "HSE06+D3(BJ)": 1.0}, "clean_slab_in_r²SCAN+rVV10": {"band_edges_from_the_vacuum_on_a_3x3_mesh_through_Gamma_eV": [-7.12, -5.16]}, "other_runs": "Those of the lone adatom, the clean slab and the other references are in this pair's record of two atoms, and each smaller cluster's in its own.", "notes_on_the_results": {"doubts": ["The program questioned the state or energy of the lone adatom in HSE06+D3(BJ) (dispersion_reference_change) and the flat cluster of 2 in HSE06+D3(BJ) (dispersion_reference_change, excitonic_instability)."]}, "run_times": ["relaxations with a learned potential, and not DFT, 3 runs (51 atoms): 1 to 13 s each on one shared H100.", "search for a cluster's structures on the learned potential PET-MAD-S v1.6.0 (51 atoms): 175 s on 8 vCPUs (Intel Xeon).", "search for a cluster's structures on the learned potential PET-OMat-S v1.0.0 (51 atoms): 137 s on 8 vCPUs (Intel Xeon).", "r²SCAN+rVV10 points of a first look at a cluster, in the DFT code, 3 runs (51 atoms): 11 to 13 s each on one H100.", "r²SCAN+rVV10 points of a first look at a cluster (first steps chosen on PET-MAD-S v1.6.0, corrected to them), in the DFT code, 5 runs (51 atoms): 18 to 28 s each on one H100.", "r²SCAN+rVV10 points of a first look at a cluster (first steps chosen on PET-OMat-S v1.0.0, corrected to them), in the DFT code, 4 runs (51 atoms): 17 to 22 s each on one H100.", "r²SCAN+rVV10 points that relax a cluster (first steps chosen on PET-MAD-S v1.6.0, corrected to them), in the DFT code, 4 runs (51 atoms): 17 to 44 s each on one H100.", "r²SCAN+rVV10 points that relax a cluster (first steps chosen on PET-OMat-S v1.0.0, corrected to them), in the DFT code, 3 runs (51 atoms): 13 to 22 s each on one H100.", "r²SCAN+rVV10 points that relax a cluster, in the DFT code, 2 runs (51 atoms): 10 to 12 s each on one H100.", "r²SCAN+rVV10 points that relax a cluster, with the search for lower states (first steps chosen on PET-MAD-S v1.6.0, corrected to them), in the DFT code (51 atoms): 31 s on one H100.", "r²SCAN+rVV10 points that relax a cluster, with the search for lower states (first steps chosen on PET-OMat-S v1.0.0, corrected to them), in the DFT code, 2 runs (51 atoms): 36 to 49 s each on one H100.", "PBEsol points that relax a cluster, with the search for lower states (first steps chosen on PET-MAD-S v1.6.0, corrected to them), in the DFT code (51 atoms): 23 s on one H100.", "rev-vdW-DF2 points that relax a cluster, with the search for lower states (first steps chosen on PET-MAD-S v1.6.0, corrected to them), in the DFT code (51 atoms): 29 s on one H100.", "r²SCAN+rVV10 single points of a cluster lifted off its slab, with the search for lower states, in the DFT code (3 atoms): 23 s on one H100."]}